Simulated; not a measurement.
{"material": "Fd-3m LiZn(111) on Pbca HfO₂(010)", "family": "metals on semiconductors and insulators", "design": {"substrate": "HfO2 Pbca", "film": "LiZn", "fit": 1}, "method": "One abrupt interface between two stoichiometric slabs in vacuum, at 0 K, with the film strained to the substrate. Indices are on the axes of each space group's standard setting. Each crystal was relaxed beforehand in r²SCAN+rVV10 in VASP. The learned potential PET-MAD ranked its faces and endings, and with D3 chose the arrangement, and but for magnetic metals and some other magnets set the film's thinning and inner displacements and each slab's far face, which DFT holds as they are. r²SCAN+rVV10 in our DFT code (PAW, 480 eV, dipole correction) relaxed up to 6 Å on each side of the interface, and the same atoms of each slab alone, for up to three pairs of endings. The values are those of the pair with the highest work of separation less the cost of its two cuts, which is the potential's less what the bare slabs gain in DFT. Band edges are those of the unstrained bulk crystals in HSE06, plus any spin–orbit shift from r²SCAN in VASP, lined up by the atoms' potentials in each slab's middle, and followed to the interface along any field there.", "check_against_measurements": {"summary": "The barriers were compared with published measurements on 249 pairs, whatever face was measured and with a pair's two barriers related by its measured gap, and were 0.45 eV off for electrons and 0.53 for holes (root mean square), with the largest misses on wide gaps. Their differences between two substrates under one metal beat predicting none, though for electrons only narrowly without the gaps of over 5 eV, but those between two metals on one substrate didn't: they were 0.44 eV off against 0.38, though 70% of those measured at 0.2 eV or more had the right sign. The works were compared with those of 62 pairs, mostly from liquid drops on ceramics or glass and then raised by 28% (the median by which the solid metals' calculated surface energies exceed their liquids' measured surface tensions), and were 0.76 J/m² too high on average, most of all on nitrides, SiC and diamond, and their differences were worse than predicting none (1.04 against 0.54 J/m²). The dipole is unchecked. Where two metals' barriers were calculated to differ by 0.65 eV or more, the measured difference was typically a third of that, so a ranking of metals is the calculation's, and may not hold in real contacts. The 25 electron barriers that were calculated at 0.6 eV or less, with 1.5 eV or more for holes, were 0.5 eV too low on average. About a fifth of the library was added after this comparison: most of its magnets, ordered alloys and semimetals, every crystal of over 24 atoms, and those with Pr, Nd or a noble gas. Eleven electron barriers with those metals, seven of them Cr's, were then 0.77 eV off, or 0.43 without Cr on BN, which was 2.2 eV too low. Three more were stopped unfinished.", "properties": {"electron barrier": {"bar": "missed, with an error in a change of substrate of 0.63 eV, against a bar of 0.40 and 1.31 for predicting no change", "least_change_taken_as_resolved": "0.65 eV"}, "hole barrier": {"bar": "missed, with an error in a change of substrate of 0.80 eV, against a bar of 0.40 and 1.71 for predicting no change", "least_change_taken_as_resolved": "0.8 eV"}}, "failed": {"a barrier's change between two metals on one substrate": "an error of 0.44 eV, against a bar of 0.40 and 0.38 for predicting no change", "work of separation": "an error in a change of 1.04 J/m², against a bar of 0.45 and 0.54 for predicting no change"}}, "known_limit": "Against measurements of liquid metals on crystals with a gap, this method's works of separation did worse than predicting no change. They are those of ideal, clean faces, and can be many times the measured ones, above all on diamond, SiC and nitrides.", "warnings": ["Nothing tests how far the two crystals would react in time, or whether this interface could be grown. Other faces, endings or oxygen contents can give very different values."], "caution": "Some of these results are doubtful; see the notes after them.", "substrate": {"formula": "HfO2", "space_group": "Pbca", "lattice_lengths_A": [5.037, 9.968, 5.214], "face": "(010)", "cells_in_the_ending": 1, "outer_planes_before_relaxing": "O₂, Hf₂ at 0.9 Å, O₂ at 1.8 Å, O₂ at 2.3 Å", "on_the_relaxed_bare_face": "each element's outermost atom lies at a depth of 0.0 Å for O and 1.0 Å for Hf", "hse06_gap_eV": 6.01, "r2scan_rvv10_gap_without_spin_orbit_coupling_eV": 4.88, "spin_orbit_coupling_included": true, "bare_ionisation_energy_eV": 8.65, "bare_electron_affinity_eV": 2.64}, "film": {"formula": "LiZn", "space_group": "Fd-3m", "lattice_lengths_A": [6.076, 6.076, 6.076], "face": "(111)", "cells_in_the_ending": 1, "outer_planes_before_relaxing": "Li, Zn at 0.9 Å, Zn at 1.8 Å, Li at 2.6 Å", "on_the_relaxed_bare_face": "each element's outermost atom lies at a depth of 0.0 Å for Li and 1.2 Å for Zn", "note": "The lattice lengths are the unstrained crystal's, and the bare levels the strained film's.", "bare_work_function_eV": 2.98}, "fit": "5 cells of LiZn(111) on 3 of HfO₂(010), with [1-21] along [10-1], in 78.8 Å² and 224 atoms; the film is strained by +1.9% and −3.3% in the plane and +0.5% along its normal", "values": {"electron_barrier_eV": 0.97, "hole_barrier_eV": 5.04, "work_of_separation_J_per_m2": 1.28, "shortest_distance_across_A": 1.8, "interface_dipole_eV": -0.62}, "standard_errors": {}, "definitions": {"electron_barrier_eV": "The substrate's conduction edge less the Fermi level.", "hole_barrier_eV": "The Fermi level less the substrate's valence edge.", "work_of_separation_J_per_m2": "The energy to part the interface into two relaxed slabs, with the film still strained.", "shortest_distance_across_A": "The shortest distance between an atom of the substrate and one of the film.", "interface_dipole_eV": "How far joining raises the film's levels against the substrate's, from where a common vacuum level puts them."}, "search": ["the learned potential PET-MAD, with D3's dispersion, relaxed 32 placings, and has a work of separation of 1.59 J/m² for this one", "HfO₂ ends, before relaxing and in one cell of its face, in O₂, Hf₂ at 0.9 Å, O₂ at 1.8 Å, O₂ at 2.3 Å", "LiZn ends, before relaxing and in one cell of its face, in Li, Zn at 0.9 Å, Zn at 1.8 Å, Li at 2.6 Å"], "other_endings": [], "bonding": "shortest distance across 1.80 Å (Li–O, the film's atom first); contacts within 1.17 times their covalent radii and 0.7 Å of both atoms' shortest: Li–O 12.7 per nm² at 1.80–2.04 Å, Zn–Hf 2.5 per nm² at 3.04–3.32 Å", "structure": {"cell_A": [[5.037, 5.214, 0.0], [-10.074, 5.214, 0.0], [0.0, 0.0, 48.0]], "symbols": "O O Hf Hf O O O O Hf Hf O O O O Hf Hf O O O O Hf Hf O O O O Hf Hf O O O O Hf Hf O O O O Hf Hf O O O O Hf Hf O O O O Hf Hf O O O O Hf Hf O O O O Hf Hf O O O O Hf Hf O O O O Hf Hf O O O O Hf Hf O O O O Hf Hf O O O O Hf Hf O O O O Hf Hf O O O O Hf Hf O O O O Hf Hf O O O O Hf Hf O O O O Hf Hf O O O O Hf Hf O O O O Hf Hf O O O O Hf Hf O O Li Zn Zn Li Li Zn Zn Li Li Zn Zn Li Li Zn Zn Li Li Zn Zn Li Li Zn Zn Li Li Zn Zn Li Li Zn Zn Li Li Zn Zn Li Li Zn Zn Li Li Zn Zn Li Li Zn Zn Li Li Zn Zn Li Li Zn Zn Li Li Zn Zn Li Li Zn Zn Li Li Zn Zn Li Li Zn Zn Li Li Zn Zn Li Li Zn Zn Li", "substrate_atoms": 144, "positions_from_the_learned_potential_A": [[-5.5, 4.41, 6.91], [-2.98, 8.63, 6.91], [-1.35, 8.16, 7.92], [-8.9, 4.88, 7.92], [-2.55, 6.41, 8.72], [-5.07, 6.62, 8.72], [-7.52, 3.92, 9.34], [-5.0, 3.9, 9.34], [-3.77, 7.59, 10.17], [-1.25, 5.45, 10.17], [-4.4, 5.87, 11.11], [-1.88, 7.16, 11.12], [-6.9, 4.57, 11.93], [-4.38, 8.46, 11.93], [-1.23, 8.0, 12.87], [-8.79, 5.03, 12.87], [-0.01, 6.46, 13.79], [-2.53, 6.58, 13.79], [-5.02, 9.19, 14.25], [-2.51, 9.06, 14.25], [-3.81, 7.64, 15.17], [-1.29, 5.4, 15.17], [-3.18, 5.86, 16.1], [-0.66, 7.18, 16.1], [-5.7, 4.57, 16.92], [-3.18, 8.47, 16.92], [-1.29, 8.0, 17.86], [-8.84, 5.03, 17.86], [-2.51, 6.46, 18.77], [-5.02, 6.58, 18.77], [-7.57, 3.97, 19.24], [-5.05, 3.85, 19.24], [-3.75, 7.64, 20.15], [-1.23, 5.4, 20.15], [-4.4, 5.86, 21.13], [-1.91, 7.15, 21.18], [-6.9, 4.54, 21.94], [-4.42, 8.48, 21.94], [-1.2, 7.98, 22.87], [-8.75, 5.0, 22.79], [0.01, 6.51, 23.88], [-2.5, 6.46, 23.82], [-4.98, 9.2, 24.33], [-2.46, 9.05, 24.31], [-3.8, 7.57, 25.0], [-1.33, 5.47, 25.34], [-2.6, 6.78, 26.38], [-0.09, 6.68, 26.4], [-5.5, 9.62, 6.91], [2.06, 3.42, 6.91], [-6.38, 8.16, 7.92], [1.17, 4.88, 7.92], [-7.59, 6.41, 8.72], [-0.03, 1.41, 8.72], [2.56, 3.92, 9.34], [-5.0, 9.11, 9.34], [1.27, 2.38, 10.17], [-6.28, 5.45, 10.17], [0.63, 0.66, 11.11], [-6.92, 7.16, 11.12], [3.17, 4.57, 11.93], [0.65, 3.25, 11.93], [-6.27, 8.0, 12.87], [1.29, 5.03, 12.87], [-5.05, 6.46, 13.79], [-7.57, 6.58, 13.79], [0.01, 3.97, 14.25], [2.53, 3.85, 14.25], [1.23, 2.42, 15.17], [-6.33, 5.4, 15.17], [-8.22, 5.86, 16.1], [-5.7, 7.18, 16.1], [4.37, 4.57, 16.92], [1.86, 3.25, 16.92], [-6.33, 8.0, 17.86], [1.23, 5.03, 17.86], [-7.54, 6.46, 18.77], [0.01, 1.36, 18.77], [2.51, 3.97, 19.24], [-5.05, 9.06, 19.24], [1.29, 2.42, 20.15], [-6.27, 5.4, 20.15], [-9.42, 5.87, 21.12], [-6.93, 7.17, 21.13], [3.14, 4.59, 21.97], [0.63, 3.28, 21.96], [-6.29, 8.04, 22.79], [1.23, 5.03, 22.89], [-5.04, 6.5, 23.68], [-7.54, 6.53, 23.71], [0.03, 3.99, 24.43], [2.56, 3.8, 24.35], [1.23, 2.29, 25.06], [-6.29, 5.52, 25.08], [-7.76, 6.24, 26.22], [-5.17, 6.71, 26.2], [-0.46, 4.41, 6.91], [-2.98, 3.42, 6.91], [-1.35, 2.94, 7.92], [-3.86, 4.88, 7.92], [2.49, 6.41, 8.72], [-0.03, 6.62, 8.72], [-2.48, 3.92, 9.34], [0.04, 3.9, 9.34], [-3.77, 2.38, 10.17], [3.79, 5.45, 10.17], [0.63, 5.87, 11.11], [-1.88, 1.95, 11.12], [-1.86, 4.57, 11.93], [-4.38, 3.25, 11.93], [-1.23, 2.79, 12.87], [-3.75, 5.03, 12.87], [-0.01, 1.24, 13.79], [-2.53, 1.36, 13.79], [-5.02, 3.97, 14.25], [-2.51, 3.85, 14.25], [-3.81, 2.42, 15.17], [3.75, 5.4, 15.17], [1.86, 5.86, 16.1], [-0.66, 1.96, 16.1], [-0.66, 4.57, 16.92], [-3.18, 3.25, 16.92], [-1.29, 2.79, 17.86], [-3.81, 5.03, 17.86], [2.53, 6.46, 18.77], [0.01, 6.58, 18.77], [-2.53, 3.97, 19.24], [-0.01, 3.85, 19.24], [-3.75, 2.42, 20.15], [3.81, 5.4, 20.15], [0.6, 5.89, 21.19], [-1.88, 1.95, 21.14], [-1.9, 4.56, 21.92], [-4.41, 3.24, 21.97], [-1.25, 2.84, 22.84], [-3.75, 4.98, 22.84], [0.02, 1.29, 23.69], [-2.52, 1.34, 23.76], [-4.98, 3.98, 24.44], [-2.48, 3.84, 24.31], [-3.74, 2.35, 25.23], [3.76, 5.45, 24.98], [2.34, 6.07, 26.23], [-0.17, 1.38, 26.22], [-1.22, 7.88, 41.09], [-0.55, 5.48, 39.89], [-2.9, 6.22, 39.41], [-1.22, 7.98, 38.4], [-0.55, 5.58, 37.4], [-2.9, 6.3, 36.68], [-1.22, 8.08, 35.77], [-0.55, 5.65, 34.89], [-2.9, 6.34, 34.01], [-1.22, 8.08, 33.13], [-0.6, 5.68, 32.29], [-2.9, 6.46, 31.18], [-1.16, 8.24, 30.46], [-0.58, 5.75, 29.71], [-2.23, 4.15, 28.01], [-1.53, 1.77, 27.37], [1.8, 4.75, 41.09], [-7.6, 7.57, 39.89], [0.12, 3.09, 39.41], [1.8, 4.85, 38.4], [-7.6, 7.66, 37.4], [0.12, 3.18, 36.68], [1.8, 4.95, 35.77], [-7.6, 7.74, 34.89], [0.12, 3.21, 34.01], [1.8, 4.95, 33.13], [2.48, 2.57, 32.27], [0.14, 3.29, 31.5], [1.8, 5.03, 30.39], [2.43, 2.64, 29.54], [0.06, 3.41, 28.92], [-9.01, 5.98, 27.58], [-2.23, 3.71, 41.09], [-1.55, 1.31, 39.89], [-3.91, 2.05, 39.41], [-2.23, 3.81, 38.4], [-1.56, 1.41, 37.4], [-3.91, 2.13, 36.68], [-2.23, 3.91, 35.77], [-1.55, 1.48, 34.89], [-3.9, 2.17, 34.01], [-2.23, 3.91, 33.13], [-1.56, 1.53, 32.34], [-3.93, 2.19, 31.53], [-2.19, 3.98, 30.62], [-1.54, 1.62, 29.85], [-3.86, 2.44, 29.05], [1.07, 5.52, 27.46], [-5.25, 6.84, 41.09], [-4.58, 4.44, 39.89], [-6.93, 5.18, 39.41], [-5.25, 6.93, 38.4], [-4.58, 4.53, 37.4], [-6.93, 5.26, 36.68], [-5.25, 7.04, 35.77], [-4.58, 4.61, 34.89], [-6.93, 5.3, 34.01], [-5.25, 7.04, 33.13], [-4.54, 4.66, 32.25], [-6.9, 5.41, 31.49], [-5.29, 7.21, 30.4], [-4.43, 4.75, 29.65], [-6.76, 5.42, 28.99], [-1.33, 7.43, 27.62], [-9.28, 5.79, 41.09], [-3.57, 8.61, 39.89], [-5.92, 9.35, 39.41], [-9.28, 5.89, 38.4], [-3.57, 8.7, 37.4], [-5.92, 9.43, 36.68], [-9.28, 6.0, 35.77], [-3.57, 8.78, 34.89], [-5.92, 9.47, 34.01], [-9.28, 5.99, 33.13], [-3.56, 8.8, 32.22], [4.15, 4.37, 31.52], [0.82, 0.94, 30.45], [-3.54, 9.0, 29.62], [4.15, 4.43, 29.04], [-4.02, 6.43, 27.66]], "relaxed_positions_A": [[-5.5, 4.41, 6.91], [-2.98, 8.63, 6.91], [-1.35, 8.16, 7.92], [-8.9, 4.88, 7.92], [-2.55, 6.41, 8.72], [-5.07, 6.62, 8.72], [-7.52, 3.92, 9.34], [-5.0, 3.9, 9.34], [-3.77, 7.59, 10.17], [-1.25, 5.45, 10.17], [-4.4, 5.87, 11.11], [-1.88, 7.16, 11.12], [-6.9, 4.57, 11.93], [-4.38, 8.46, 11.93], [-1.23, 8.0, 12.87], [-8.79, 5.03, 12.87], [-0.01, 6.46, 13.79], [-2.53, 6.58, 13.79], [-5.02, 9.19, 14.25], [-2.51, 9.06, 14.25], [-3.81, 7.64, 15.17], [-1.29, 5.4, 15.17], [-3.18, 5.86, 16.1], [-0.66, 7.18, 16.1], [-5.7, 4.57, 16.92], [-3.18, 8.47, 16.92], [-1.29, 8.0, 17.86], [-8.84, 5.03, 17.86], [-2.51, 6.46, 18.77], [-5.02, 6.58, 18.77], [-7.57, 3.97, 19.24], [-5.05, 3.85, 19.24], [-3.75, 7.64, 20.15], [-1.23, 5.4, 20.15], [-4.36, 5.85, 21.07], [-1.87, 7.17, 21.12], [-6.88, 4.56, 21.91], [-4.39, 8.48, 21.89], [-1.22, 7.99, 22.87], [-8.77, 5.01, 22.81], [0.01, 6.51, 23.78], [-2.52, 6.48, 23.79], [-5.02, 9.18, 24.21], [-2.5, 9.04, 24.24], [-3.86, 7.58, 25.04], [-1.37, 5.47, 25.3], [-2.7, 6.65, 26.36], [-0.17, 6.7, 26.3], [-5.5, 9.62, 6.91], [2.06, 3.42, 6.91], [-6.38, 8.16, 7.92], [1.17, 4.88, 7.92], [-7.59, 6.41, 8.72], [-0.03, 1.41, 8.72], [2.56, 3.92, 9.34], [-5.0, 9.11, 9.34], [1.27, 2.38, 10.17], [-6.28, 5.45, 10.17], [0.63, 0.66, 11.11], [-6.92, 7.16, 11.12], [3.17, 4.57, 11.93], [0.65, 3.25, 11.93], [-6.27, 8.0, 12.87], [1.29, 5.03, 12.87], [-5.05, 6.46, 13.79], [-7.57, 6.58, 13.79], [0.01, 3.97, 14.25], [2.53, 3.85, 14.25], [1.23, 2.42, 15.17], [-6.33, 5.4, 15.17], [-8.22, 5.86, 16.1], [-5.7, 7.18, 16.1], [4.37, 4.57, 16.92], [1.86, 3.25, 16.92], [-6.33, 8.0, 17.86], [1.23, 5.03, 17.86], [-7.54, 6.46, 18.77], [0.01, 1.36, 18.77], [2.51, 3.97, 19.24], [-5.05, 9.06, 19.24], [1.29, 2.42, 20.15], [-6.27, 5.4, 20.15], [-9.4, 5.86, 21.08], [-6.89, 7.18, 21.07], [3.16, 4.58, 21.9], [0.67, 3.26, 21.93], [-6.29, 8.05, 22.8], [1.27, 5.04, 22.89], [-5.03, 6.49, 23.65], [-7.52, 6.56, 23.68], [-0.0, 4.0, 24.32], [2.54, 3.84, 24.27], [1.26, 2.34, 25.11], [-6.32, 5.49, 25.07], [-7.9, 6.08, 26.12], [-5.28, 6.74, 26.16], [-0.46, 4.41, 6.91], [-2.98, 3.42, 6.91], [-1.35, 2.94, 7.92], [-3.86, 4.88, 7.92], [2.49, 6.41, 8.72], [-0.03, 6.62, 8.72], [-2.48, 3.92, 9.34], [0.04, 3.9, 9.34], [-3.77, 2.38, 10.17], [3.79, 5.45, 10.17], [0.63, 5.87, 11.11], [-1.88, 1.95, 11.12], [-1.86, 4.57, 11.93], [-4.38, 3.25, 11.93], [-1.23, 2.79, 12.87], [-3.75, 5.03, 12.87], [-0.01, 1.24, 13.79], [-2.53, 1.36, 13.79], [-5.02, 3.97, 14.25], [-2.51, 3.85, 14.25], [-3.81, 2.42, 15.17], [3.75, 5.4, 15.17], [1.86, 5.86, 16.1], [-0.66, 1.96, 16.1], [-0.66, 4.57, 16.92], [-3.18, 3.25, 16.92], [-1.29, 2.79, 17.86], [-3.81, 5.03, 17.86], [2.53, 6.46, 18.77], [0.01, 6.58, 18.77], [-2.53, 3.97, 19.24], [-0.01, 3.85, 19.24], [-3.75, 2.42, 20.15], [3.81, 5.4, 20.15], [0.65, 5.87, 21.11], [-1.85, 1.97, 21.09], [-1.87, 4.55, 21.89], [-4.4, 3.25, 21.91], [-1.22, 2.81, 22.86], [-3.75, 4.98, 22.83], [0.05, 1.27, 23.72], [-2.49, 1.32, 23.74], [-5.02, 3.97, 24.32], [-2.52, 3.83, 24.23], [-3.75, 2.34, 25.17], [3.83, 5.41, 25.17], [2.27, 6.12, 26.19], [-0.27, 1.65, 26.19], [-1.26, 7.78, 40.95], [-0.59, 5.39, 39.75], [-2.94, 6.12, 39.27], [-1.27, 7.88, 38.26], [-0.59, 5.48, 37.26], [-2.94, 6.21, 36.54], [-1.26, 7.99, 35.63], [-0.59, 5.55, 34.75], [-2.94, 6.24, 33.87], [-1.26, 7.98, 32.99], [-0.67, 5.59, 32.17], [-2.98, 6.4, 30.99], [-1.23, 8.18, 30.31], [-0.64, 5.7, 29.57], [-2.37, 4.23, 27.89], [-1.66, 1.87, 27.32], [1.76, 4.65, 40.95], [-7.64, 7.47, 39.75], [0.08, 3.0, 39.27], [1.75, 4.75, 38.26], [-7.65, 7.57, 37.26], [0.08, 3.08, 36.54], [1.76, 4.86, 35.63], [-7.64, 7.64, 34.75], [0.08, 3.12, 33.87], [1.76, 4.86, 32.99], [2.47, 2.52, 32.13], [0.11, 3.22, 31.33], [1.78, 4.93, 30.21], [2.4, 2.61, 29.11], [-0.01, 3.37, 28.74], [-9.17, 5.94, 27.47], [-2.27, 3.61, 40.95], [-1.6, 1.22, 39.75], [-3.95, 1.95, 39.27], [-2.27, 3.71, 38.26], [-1.6, 1.31, 37.26], [-3.95, 2.04, 36.54], [-2.27, 3.81, 35.63], [-1.6, 1.38, 34.75], [-3.95, 2.07, 33.87], [-2.27, 3.81, 32.99], [-1.6, 1.43, 32.21], [-3.98, 2.09, 31.38], [-2.25, 3.87, 30.46], [-1.49, 1.46, 29.72], [-3.87, 2.36, 28.9], [1.03, 5.43, 27.35], [-5.29, 6.74, 40.95], [-4.62, 4.35, 39.75], [-6.97, 5.08, 39.27], [-5.3, 6.84, 38.26], [-4.62, 4.44, 37.26], [-6.97, 5.17, 36.54], [-5.29, 6.94, 35.63], [-4.62, 4.51, 34.75], [-6.97, 5.2, 33.87], [-5.29, 6.94, 32.99], [-4.58, 4.58, 32.12], [-6.93, 5.29, 31.35], [-5.42, 7.14, 30.25], [-4.52, 4.67, 29.46], [-6.84, 5.34, 28.78], [-1.42, 7.44, 27.53], [-9.32, 5.7, 40.95], [-3.61, 8.52, 39.75], [-5.97, 9.25, 39.27], [-9.33, 5.79, 38.26], [-3.62, 8.61, 37.26], [-5.96, 9.34, 36.54], [-9.32, 5.9, 35.63], [-3.61, 8.68, 34.75], [-5.96, 9.37, 33.87], [-9.32, 5.9, 32.99], [-3.64, 8.73, 32.09], [4.13, 4.32, 31.12], [0.91, 0.9, 30.29], [-3.65, 8.9, 29.39], [4.17, 4.15, 28.22], [-4.2, 6.55, 27.67]], "largest_force_eV_per_A": 0.045}, "notes_on_the_results": {"warnings": ["The joined cell has rearranged, moving an atom of Zn in LiZn by 2.2 Å, and another search could end elsewhere."]}, "run_times": ["structure search with the learned potential PET-MAD and D3 (224 atoms): 494 s on 16 vCPUs (AMD EPYC).", "r²SCAN+rVV10 potentials and edges of a bulk crystal in our DFT code (24 atoms): 12 s on 16 vCPUs (Intel Xeon).", "HSE06 band edges of a bulk crystal in our DFT code (24 atoms): 25 s on 60 vCPUs (AMD EPYC).", "r²SCAN+rVV10 relaxation of a slab in our DFT code, 4 runs (80 to 224 atoms): 146 to 3,810 s each on 16 vCPUs (AMD EPYC, Intel Xeon).", "r²SCAN+rVV10 single point of a slab in our DFT code (224 atoms): 419 s on 60 vCPUs (AMD EPYC).", "r²SCAN+rVV10 single point of a slab in our DFT code, 2 runs (80 to 144 atoms): 138 to 653 s each on 16 vCPUs (AMD EPYC, Intel Xeon)."]}